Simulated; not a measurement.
{"title": "Ordered monolayers of R–COOH (R = octadecyl) on bare Ir(111)", "method": "Plane-wave PAW DFT in VASP 6.6.1, at 0 K with no vibrations. rev-vdW-DF2 relaxed the structures, and r²SCAN+rVV10, optB88-vdW and BEEF-vdW are single points on those. The three vdW-DFs use VASP's recommended PAW datasets at 500 eV, and r²SCAN+rVV10 harder ones at 600 eV. The single points have real-space projectors, a dipole correction and on a metal a finer mesh of k-points than the relaxations. Smearing is Gaussian, of 0.15 eV on a metal and otherwise 0.03, and energies are extrapolated to none. At each density, rigid molecules with extended chains were packed from random starts, the learned potential PET-MAD-S with D3 relaxed and varied the best of those, and DFT relaxed the lowest few. The free molecule is the lowest of up to four conformers, with its chain extended.", "known_errors": "This kind of calculation missed our marks against measured monolayers, each of which was compared at its measured density, or else at the one with the lowest energy per molecule. For 33 layers the change of work function was off by 0.5 to 0.6 eV (69 to 87%, by the functional), mostly too negative, which is about as poor as guessing one value. Only 8 of those were measured from a clean face, and there rev-vdW-DF2 was off by 0.4 eV (56%). The tilts of 22 were off by 23° (109%), mostly too large. The thicknesses of 13 were off by 18%, and the densities of 18 by 19%, both mostly too small. The energies are unchecked. A second, harder search of 55 random layers found a packing over 0.1 eV lower for 3 of them, by up to 0.3 eV (16%). It moved their changes of work function, which depend strongly on the packing, by about 0.14 eV (12%) on average, and by up to 1.6 eV. Finer k-points moved 16 layers' energies by at most 0.02 eV (0.3% on average). The layer is a perfect crystal with at most three molecules in its cell, on a flat face. So small a cell can space the heads unevenly, which overstates a layer's crowding. A real layer has disordered chains, domains and pinholes, and may rebuild the face, as thiolates do on Cu, Ag and Au by binding adatoms. The search started from the stated form of the head, with acidic protons free to move, so another form may be lower. No barrier to forming the layer, or to its falling apart, was calculated. The energies leave out the entropy that a gas loses on binding, and any solvent, so they don't by themselves say which density forms. ", "face": {"name": "bare Ir(111)", "made": "The slab was cut from the bulk crystal, with 4 atomic layers. The lowest 2 are held at the bulk's places. It keeps the lattice constants of r²SCAN+rVV10, and was relaxed again in each layer's own cell."}, "molecule": {"formula": "C₁₉H₃₈O₂", "smiles": "OC(=O)CCCCCCCCCCCCCCCCCC", "R": "octadecyl"}, "equation": "R–COOH → RCOO* + ½ H₂", "notation": "* marks what is on the face, and a negative energy is downhill from the clean face and the gas. A tilt is from the face's normal, and the thickness runs from the clean face's highest atom to each molecule's highest, both other than H, and is averaged over the cell's molecules. The change of work function is that of the vacuum level over the face, against that under the slab.", "layers": [{"molecules_per_nm²": 5.24, "area_per_molecule_Å²": 19.1, "molecules_in_the_cell": 1, "k_points": "10×10", "energy_of_the_equation_per_molecule_eV": {"rev-vdW-DF2": -2.09, "r²SCAN+rVV10": -2.18, "optB88-vdW": -2.77, "BEEF-vdW": -1.6}, "energy_per_area_in_rev-vdW-DF2_eV_per_nm²": -10.9, "change_of_work_function_eV": {"rev-vdW-DF2": -2.41, "r²SCAN+rVV10": -2.4, "optB88-vdW": -2.33, "BEEF-vdW": -2.22}, "work_function_of_the_clean_slab_eV": {"rev-vdW-DF2": 5.79, "r²SCAN+rVV10": 5.64, "optB88-vdW": 5.77, "BEEF-vdW": 5.72}, "tilt_of_each_tail_degrees": [17], "thickness_Å": 24.7, "gauche_bonds_within_the_cell's_tails": 0, "each_molecule's_bonds_to_the_face_Å": ["O–Ir 2.10, O–Ir 2.12"], "packings_relaxed_with_the_potential": 57, "DFT's_other_packings_above_it_eV_per_molecule": [0.0, 0.05]}, {"molecules_per_nm²": 4.49, "area_per_molecule_Å²": 22.3, "molecules_in_the_cell": 2, "k_points": "5×9", "energy_of_the_equation_per_molecule_eV": {"rev-vdW-DF2": -2.31, "r²SCAN+rVV10": -2.5, "optB88-vdW": -2.99, "BEEF-vdW": -1.64}, "energy_per_area_in_rev-vdW-DF2_eV_per_nm²": -10.4, "change_of_work_function_eV": {"rev-vdW-DF2": -2.03, "r²SCAN+rVV10": -2.01, "optB88-vdW": -1.97, "BEEF-vdW": -1.85}, "work_function_of_the_clean_slab_eV": {"rev-vdW-DF2": 5.79, "r²SCAN+rVV10": 5.64, "optB88-vdW": 5.77, "BEEF-vdW": 5.72}, "tilt_of_each_tail_degrees": [39, 39], "thickness_Å": 20.8, "gauche_bonds_within_the_cell's_tails": 0, "each_molecule's_bonds_to_the_face_Å": ["O–Ir 2.11, O–Ir 2.11", "O–Ir 2.10, O–Ir 2.11"], "packings_relaxed_with_the_potential": 80, "DFT's_other_packings_above_it_eV_per_molecule": [0.09, 0.1]}, {"molecules_per_nm²": 3.93, "area_per_molecule_Å²": 25.5, "molecules_in_the_cell": 1, "k_points": "8×9", "energy_of_the_equation_per_molecule_eV": {"rev-vdW-DF2": -2.25, "r²SCAN+rVV10": -2.4, "optB88-vdW": -2.92, "BEEF-vdW": -1.72}, "energy_per_area_in_rev-vdW-DF2_eV_per_nm²": -8.8, "change_of_work_function_eV": {"rev-vdW-DF2": -2.08, "r²SCAN+rVV10": -2.09, "optB88-vdW": -2.03, "BEEF-vdW": -1.92}, "work_function_of_the_clean_slab_eV": {"rev-vdW-DF2": 5.78, "r²SCAN+rVV10": 5.64, "optB88-vdW": 5.77, "BEEF-vdW": 5.71}, "tilt_of_each_tail_degrees": [46], "thickness_Å": 18.8, "gauche_bonds_within_the_cell's_tails": 0, "each_molecule's_bonds_to_the_face_Å": ["O–Ir 2.10, O–Ir 2.13"], "packings_relaxed_with_the_potential": 79, "DFT's_other_packings_above_it_eV_per_molecule": [0.03, 0.03]}], "between_the_densities": {"molecules_per_nm²_with_the_lowest_energy_per_molecule": {"rev-vdW-DF2": 4.49, "r²SCAN+rVV10": 4.49, "optB88-vdW": 4.49, "BEEF-vdW": 3.93}, "one_density_is_within_0.05_eV_of_the_lowest_in_every_method": false, "energy_of_each_added_molecule_eV": {"from 3.93 to 4.49 per nm²": {"rev-vdW-DF2": -2.7, "r²SCAN+rVV10": -3.2, "optB88-vdW": -3.5, "BEEF-vdW": -1.1}, "from 4.49 to 5.24 per nm²": {"rev-vdW-DF2": -0.8, "r²SCAN+rVV10": -0.3, "optB88-vdW": -1.4, "BEEF-vdW": -1.3}}, "note": "An added molecule's energy is a small difference between two layers, which magnifies their errors several times."}, "structure_of_one_layer": {"molecules_per_nm²": 4.49, "cell_Å": [[-9.488, -2.348, 0.0], [0.0, -4.695, 0.0], [0.0, 0.0, 54.0]], "atoms_Å": ["Ir -2.71 -3.13 1.00 held", "Ir -1.36 -3.91 3.21 held", "Ir 0.01 -4.70 5.43", "Ir -8.16 -3.10 7.66", "Ir 0.00 -3.13 1.00 held", "Ir -8.13 -6.26 3.21 held", "Ir -6.78 -2.34 5.49", "Ir -5.39 -3.13 7.67", "Ir -1.36 -0.78 1.00 held", "Ir 0.00 -1.57 3.21 held", "Ir -8.13 -4.69 5.49", "Ir -6.75 -5.45 7.66", "Ir -6.78 -5.48 1.00 held", "Ir -5.42 -1.57 3.21 held", "Ir -4.09 -2.36 5.42", "Ir -2.71 -3.14 7.59", "Ir -8.13 -3.13 1.00 held", "Ir -6.78 -3.91 3.21 held", "Ir -5.43 -4.70 5.43", "Ir -4.02 -5.49 7.58", "Ir -5.42 -3.13 1.00 held", "Ir -4.07 -3.91 3.21 held", "Ir -2.71 -4.69 5.39", "Ir -1.40 -0.79 7.58", "Ir -4.07 -5.48 1.00 held", "Ir -2.71 -1.57 3.21 held", "Ir -1.34 -2.36 5.42", "Ir -0.04 -3.13 7.66", "O -5.33 -3.40 9.76", "C -5.74 -4.49 10.29", "O -6.52 -5.35 9.76", "C -5.10 -4.86 11.61", "C -5.93 -5.70 12.59", "C -6.94 -4.86 13.37", "C -7.57 -5.60 14.55", "C -8.48 -4.72 15.40", "C -9.16 -5.46 16.55", "C -10.05 -4.58 17.42", "C -10.76 -5.34 18.54", "C -11.65 -4.46 19.41", "C -12.36 -5.23 20.52", "C -13.25 -4.34 21.40", "C -13.96 -5.11 22.51", "C -14.84 -4.23 23.40", "C -15.55 -4.99 24.52", "C -16.42 -4.11 25.40", "C -17.10 -4.86 26.54", "C -18.00 -3.98 27.40", "C -18.68 -4.74 28.54", "H -4.72 -3.94 12.08", "H -4.21 -5.44 11.29", "H -5.23 -6.17 13.30", "H -6.42 -6.51 12.03", "H -7.73 -4.51 12.68", "H -6.44 -3.95 13.75", "H -8.14 -6.48 14.18", "H -6.77 -6.01 15.19", "H -9.27 -4.27 14.76", "H -7.90 -3.87 15.80", "H -8.38 -5.93 17.19", "H -9.76 -6.30 16.15", "H -9.44 -3.76 17.86", "H -10.81 -4.08 16.78", "H -11.37 -6.15 18.10", "H -10.01 -5.85 19.17", "H -11.03 -3.65 19.86", "H -12.40 -3.95 18.78", "H -11.61 -5.74 21.16", "H -12.98 -6.03 20.08", "H -12.63 -3.54 21.85", "H -14.00 -3.83 20.77", "H -13.21 -5.63 23.14", "H -14.58 -5.92 22.07", "H -14.22 -3.42 23.84", "H -15.59 -3.71 22.77", "H -14.79 -5.51 25.14", "H -16.17 -5.80 24.07", "H -15.80 -3.29 25.82", "H -17.19 -3.62 24.78", "H -17.69 -5.70 26.13", "H -16.33 -5.33 27.19", "H -17.41 -3.14 27.82", "H -18.77 -3.52 26.76", "H -19.34 -4.08 29.13", "H -17.94 -5.17 29.23", "H -19.30 -5.57 28.16", "O -0.08 -3.37 9.75", "C 0.36 -4.44 10.29", "O 1.12 -5.31 9.75", "C -0.13 -4.79 11.68", "C -1.10 -3.80 12.34", "C -1.82 -4.46 13.51", "C -2.72 -3.52 14.31", "C -3.48 -4.25 15.42", "C -4.38 -3.35 16.26", "C -5.10 -4.10 17.38", "C -5.99 -3.22 18.26", "C -6.69 -3.98 19.38", "C -7.57 -3.10 20.26", "C -8.28 -3.88 21.37", "C -9.16 -3.00 22.27", "C -9.86 -3.79 23.38", "C -10.75 -2.92 24.28", "C -11.44 -3.72 25.38", "C -12.33 -2.88 26.29", "C -13.02 -3.70 27.38", "C -13.91 -2.87 28.30", "H 0.75 -4.98 12.32", "H -0.62 -5.77 11.54", "H -1.83 -3.45 11.59", "H -0.55 -2.91 12.69", "H -1.08 -4.91 14.20", "H -2.42 -5.31 13.13", "H -2.11 -2.71 14.75", "H -3.44 -3.03 13.63", "H -2.75 -4.75 16.08", "H -4.09 -5.06 14.97", "H -5.13 -2.86 15.61", "H -3.78 -2.53 16.70", "H -5.71 -4.92 16.94", "H -4.35 -4.60 18.02", "H -5.38 -2.40 18.69", "H -6.75 -2.72 17.62", "H -7.31 -4.79 18.94", "H -5.93 -4.49 20.00", "H -8.33 -2.59 19.63", "H -6.96 -2.29 20.70", "H -8.89 -4.68 20.93", "H -7.52 -4.39 22.00", "H -9.92 -2.49 21.64", "H -8.55 -2.20 22.72", "H -10.47 -4.59 22.92", "H -9.10 -4.30 24.00", "H -11.51 -2.41 23.66", "H -10.13 -2.12 24.74", "H -12.05 -4.53 24.91", "H -10.68 -4.24 25.99", "H -11.73 -2.08 26.76", "H -13.10 -2.37 25.68", "H -13.62 -4.51 26.91", "H -12.25 -4.22 27.99", "H -14.40 -3.49 29.07", "H -14.70 -2.36 27.73", "H -13.33 -2.09 28.82"]}, "run_times": ["rev-vdW-DF2 relaxation of a molecule in VASP, with the learned potential PET-MAD-S choosing the steps, 2 runs (59 atoms): 527 to 528 s each on 32 vCPUs (AMD EPYC).", "single points of a molecule in VASP, in rev-vdW-DF2, optB88-vdW, BEEF-vdW (59 atoms): 360 s on 32 vCPUs (Intel Xeon).", "single points of a molecule in VASP, in r²SCAN+rVV10 (59 atoms): 431 s on 32 vCPUs (AMD EPYC).", "rev-vdW-DF2 relaxation of a molecule in VASP, with the learned potential PET-MAD-S choosing the steps (2 atoms): 160 s on 8 vCPUs (AMD EPYC).", "single points of a molecule in VASP, in rev-vdW-DF2, optB88-vdW, BEEF-vdW (2 atoms): 206 s on 8 vCPUs (AMD EPYC).", "single points of a molecule in VASP, in r²SCAN+rVV10 (2 atoms): 183 s on 8 vCPUs (AMD EPYC).", "search over packings with the learned potential PET-MAD-S and D3, 2 runs (70 to 74 atoms): 402 to 661 s each on 16 vCPUs (AMD EPYC).", "rev-vdW-DF2 relaxation in VASP, with the learned potential PET-MAD-S choosing the steps, 11 runs (70 to 144 atoms): 1,231 to 15,162 s each on 32 vCPUs (AMD EPYC, Intel Xeon).", "rev-vdW-DF2 relaxation in VASP, with the learned potential PET-MAD-S choosing the steps, 7 runs (12 to 28 atoms): 596 to 2,496 s each on 16 vCPUs (AMD EPYC, Intel Xeon).", "single points in VASP, in rev-vdW-DF2, optB88-vdW, BEEF-vdW, 4 runs (70 to 144 atoms): 1,341 to 5,336 s each on 32 vCPUs (AMD EPYC, Intel Xeon).", "single points in VASP, in r²SCAN+rVV10, 6 runs (12 to 144 atoms): 1,869 to 12,577 s each on 32 vCPUs (AMD EPYC, Intel Xeon).", "single points in VASP, in rev-vdW-DF2, with spin, 3 runs (70 to 144 atoms): 867 to 2,521 s each on 32 vCPUs (AMD EPYC, Intel Xeon).", "single points in VASP, in rev-vdW-DF2, optB88-vdW, BEEF-vdW, 4 runs (12 to 28 atoms): 1,717 to 2,826 s each on 16 vCPUs (AMD EPYC).", "search over packings with the learned potential PET-MAD-S and D3 (144 atoms): 1,326 s on 32 vCPUs (AMD EPYC)."]}